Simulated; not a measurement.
{"reaction": "Si(OCH3)3(CH2CH2CH3) + SiH(OSiH3)3 → Si(OCH3)2(CH2CH2CH3)(Si(OSiH3)3) + CH3OH", "site": "SiH(OSiH3)3 stands for a hydride. The surface is silica.", "what": "Exchange. It breaks Si–O and H–Si, and makes Si–Si and H–O.", "about": "In area-selective deposition, unwanted growth often starts at a few sites or flaws of the surface that should stay bare. This is one first reaction at such a site, of a precursor, a fragment of one, an inhibitor, a co-reactant or a by-product. The second reactant is a small molecule that stands for one site of a surface, and its other groups only cap the bonds that would go on into the solid. It's free in the gas, so it lacks the solid's stiffness, crowding and neighbouring sites, and a cap that bends round and binds can set a value or a trend. Each molecule is taken as a monomer, though some dimerise, as many of Al's do. The entropies and rates are those of two free molecules, so they don't give a chance of sticking to a surface. The reaction was listed by rule, so the same pair may react faster in another way, and its molecules may never have been made. A complex may be held by a cap, and needn't be the lowest. Formulas show which atoms were joined at the start, and no multiple bonds.", "method": {"program": "PySCF 2.15.1, in Gaussian basis sets with density fitting. Elements beyond Kr have scalar-relativistic core potentials, and lighter ones no relativity.", "search": "The learned potential OrbMol-v2 searched each molecule's shapes, conformers and spins. It sought the path from random guesses with the bonds half made, and by drawing the free molecules together, and followed each saddle down on both sides. Isomers of one complex are taken to interconvert freely.", "structures": "The lowest few forms of each molecule and the lowest path's saddles were relaxed in ωB97X-D3(BJ), in def2-TZVP with def2-SVP on C and H. So were that path's intermediates, and the reactants' complex and the deepest one where the potential binds them by over 34 kJ/mol, in one whole spin. That functional also gave the harmonic vibrations (by finite differences), the dipoles, the Mayer bond orders and the Hirshfeld charges, whose free atoms are spherical, spin-restricted Hartree–Fock ones.", "energies": "Single points on those structures in def2-TZVPD, with no counterpoise correction. ωB97M-V is the main method, and each molecule has the spin that is lowest in it. Open shells are unrestricted, and so is a singlet saddle, pair's complex or molecule with a partly filled d shell, where ωB97X-D3(BJ) finds that lower. Those states were tested for stability only in that functional, from which the others start. The d⁰ molecules of Cr, Ru and Os were tested too, unless a doubt says otherwise, but are taken as open shells only where all four functionals prefer that by 8 kJ/mol or more, since exact exchange favours it. Other singlet molecules are restricted and untested. r²SCAN has no exact exchange, and usually puts barriers too low. Spin–orbit coupling is left out, but for the levels of free O, OH and halogen atoms, which are from separate first-order PBE0 runs in our DFT code.", "thermal_terms": "Ideal gases at 1 bar, of rigid rotors with unscaled harmonic vibrations, each in one conformer. The entropy of modes under about 100 cm⁻¹ is damped by Grimme's formula. All the methods share these terms.", "rates": "Transition-state theory from the free reactants over each saddle, with Eckart's tunnelling. That is in series with their meeting, as hard spheres 5 Å across, and with the products' parting, by detailed balance with such a meeting (or for a single product, with its falling apart at kT/h). They're forward rates, in the limit of high pressure, with any complex in a steady state. An error of 10 kJ/mol changes one eightfold at 300 °C. The shared entropies' error can be tenfold too, and isn't in the spread."}, "known_errors": ["Against measurements on small molecules, ωB97M-V missed three of our five marks. Its reaction enthalpies are off by 7 kJ/mol on average (8%) in 27 cases with no transition metal, which passed, and by 20 (24%) in 14 with one, which missed. Its 16 rates of abstraction are off threefold on average, which passed. Its 12 other rates are off twentyfold, and their changes between like cases by 106%, which missed. The worst are its only two of transition metals: Ti(NMe2)4 with NH3 is ten million times too slow, for no known reason, and Fe(CO)4 with H2, which changes spin, 20,000 times too fast. Its 20 activation energies are off by 7 kJ/mol (42%), which missed. In that order CCSD(T), which lacks that Ti case, is off by 6%, 16%, elevenfold, eightfold and 21%. Four more cases have no calculated rate. Nearly all the rates are of silanes and germanes, and none is of Mo, W, Ru, Rh or Ir, nor of an exchange between centres, a silylation, an addition to an oxo or a transfer of O.", "In 47 random cases with a rate, most of them small, a separate search from other random starts gave one over ten times higher in 1 (2%), by 300,000 times, and over ten times lower in 2.", "DFT refines only the potential's lowest saddle for a stage, unless that fails. ", "No site's model was checked against a measurement on a surface. So a small difference between two sites may be chance."], "molecules": {"Si(OCH3)3(CH2CH2CH3)": {"spin": "singlet", "reacting_bonds": ["Si–O 1.64 Å, order 1.21"], "charges_e": ["Si +0.51"], "dipole_D": 1.36, "symmetry_number": 1}, "SiH(OSiH3)3": {"spin": "singlet", "reacting_bonds": ["H–Si 1.47 Å, order 0.97"], "dipole_D": 0.9, "symmetry_number": 3}, "Si(OCH3)2(CH2CH2CH3)(Si(OSiH3)3)": {"spin": "singlet", "reacting_bonds": ["Si–Si 2.33 Å, order 0.89"], "charges_e": ["Si +0.38"], "dipole_D": 1.9, "symmetry_number": 1}, "CH3OH": {"spin": "singlet", "reacting_bonds": ["H–O 0.96 Å, order 0.98"], "dipole_D": 1.78, "symmetry_number": 1}}, "reaction_enthalpy_at_298_K_kJ_mol": {"ωB97M-V": 136.4, "PW6B95-D3(BJ)": 126.5, "PBE0-D3(BJ)": 115.6, "r²SCAN-D4": 131.8, "range": "20.8 kJ/mol, 16% of their mean size", "signs": "agree"}, "of_which_zero_point_kJ_mol": 1.6, "reaction_entropy_at_298_K_J_mol_K": -12.1, "ωB97M-V_reaction_free_energy_at_1_bar_kJ_mol": {"100 °C": 141.1, "200 °C": 142.4, "300 °C": 143.7, "400 °C": 144.9}, "paths": [{"whole_spin": "singlet", "tries": 200, "path": "The lowest found. A lower one may exist.", "stages": [{"imaginary_mode_cm-1": "672i", "enthalpy_over_the_free_reactants_at_298_K_kJ_mol": {"ωB97M-V": 242.8, "PW6B95-D3(BJ)": 235.3, "PBE0-D3(BJ)": 224.7, "r²SCAN-D4": 232.2, "range": "18.1 kJ/mol, 8% of their mean size", "signs": "agree"}, "of_which_zero_point_kJ_mol": 1.7, "entropy_at_298_K_J_mol_K": -220.7, "parting": ["Si–O 1.84 Å, order 0.65", "H–Si 2.03 Å, order 0.28"], "forming": ["Si–Si 2.69 Å, order 0.64", "H–O 1.08 Å, order 0.61"], "other_bonds_between_the_two": ["Si–H 1.97 Å, order 0.16"], "charge_on_the_first_reactants_atoms_e": 0.19, "structure_Å": "C 0.00 0.00 0.00; H 0.44 -0.40 0.93; H -0.41 1.00 0.22; H 0.81 0.12 -0.74; C -1.10 -0.92 -0.53; H -1.50 -0.51 -1.47; H -0.67 -1.90 -0.79; C -2.24 -1.11 0.48; H -1.87 -1.58 1.41; H -2.65 -0.13 0.76; Si -3.66 -2.14 -0.18; O -3.49 -3.64 0.55; C -2.25 -4.32 0.61; H -2.41 -5.30 1.08; H -1.82 -4.49 -0.40; H -1.51 -3.77 1.20; O -5.24 -1.88 0.24; C -5.94 -2.56 1.28; H -6.91 -2.05 1.41; H -6.12 -3.61 1.00; H -5.38 -2.53 2.22; O -3.25 -2.79 -1.85; C -3.96 -3.91 -2.42; H -3.50 -4.16 -3.38; H -5.02 -3.65 -2.55; H -3.87 -4.75 -1.72; Si -3.04 2.38 -2.67; H -4.11 3.39 -2.45; H -2.37 2.67 -3.97; H -2.04 2.51 -1.58; O -3.64 0.86 -2.74; Si -4.48 -0.03 -1.63; H -3.63 -1.81 -2.11; O -6.02 -0.17 -2.22; Si -7.30 -1.15 -2.05; H -8.28 -0.84 -3.12; H -6.92 -2.59 -2.19; H -7.97 -0.98 -0.73; O -4.58 1.01 -0.34; Si -5.42 1.12 1.06; H -4.76 0.34 2.14; H -6.81 0.63 0.90; H -5.45 2.54 1.47"}], "lowest_complexes_found": [{"what": "the reactants' complex", "enthalpy_over_the_free_reactants_at_298_K_kJ_mol": {"ωB97M-V": -37.0, "PW6B95-D3(BJ)": -36.6, "PBE0-D3(BJ)": -32.9, "r²SCAN-D4": -33.9, "range": "4.1 kJ/mol, 12% of their mean size", "signs": "agree"}, "entropy_at_298_K_J_mol_K": -197.6, "parting": ["Si–O 1.65 Å, order 1.09", "H–Si 1.47 Å, order 0.97"], "forming": ["Si–Si 4.16 Å, order 0.00", "H–O 2.82 Å, order 0.00"], "charge_on_the_first_reactants_atoms_e": 0.14}]}], "rates": {"°C": [100, 200, 300, 400], "log10_rate_constant_cm3_per_molecule_and_s": {"ωB97M-V": [-51.7, -44.3, -39.5, -36.0], "PW6B95-D3(BJ)": [-50.7, -43.5, -38.8, -35.4], "PBE0-D3(BJ)": [-49.2, -42.3, -37.8, -34.6], "r²SCAN-D4": [-50.3, -43.2, -38.5, -35.2], "range": [2.5, 2.0, 1.7, 1.4]}, "ωB97M-V_log10_chance_per_collision": [-42.1, -34.8, -29.9, -26.5], "ωB97M-V_limited_at_300_°C_by": "a saddle", "ωB97M-V_tunnelling_factor_at_the_highest_saddle": [1.3, 1.2, 1.1, 1.1]}, "run_times": ["search over shapes, conformers and spins, with the learned potential OrbMol-v2, 2 runs (26 to 37 atoms): 118 to 259 s each on 16 vCPUs (AMD EPYC, Intel Xeon).", "ωB97X-D3(BJ) relaxations and vibrations, and single points in four functionals, in PySCF, 2 runs (17 to 26 atoms): 1,118 to 1,726 s each on 8 vCPUs (AMD EPYC).", "search over shapes, conformers and spins, with the learned potential OrbMol-v2, 2 runs (6 to 17 atoms): 12 to 73 s each on 4 vCPUs (AMD EPYC).", "ωB97X-D3(BJ) relaxations and vibrations, and single points in four functionals, in PySCF (37 atoms): 6,147 s on 32 vCPUs (AMD EPYC).", "ωB97X-D3(BJ) relaxations and vibrations, and single points in four functionals, in PySCF (6 atoms): 31 s on 4 vCPUs (AMD EPYC).", "search for a reaction's path, with the learned potential OrbMol-v2 (43 atoms): 3,096 s on 16 vCPUs (AMD EPYC).", "ωB97X-D3(BJ) saddle search and vibrations, and single points in four functionals, in PySCF (43 atoms): 11,720 s on 32 vCPUs (Intel Xeon).", "ωB97X-D3(BJ) relaxation of a complex, its vibrations, and single points in four functionals, in PySCF (43 atoms): 16,586 s on 32 vCPUs (AMD EPYC).", "search for a reaction's path, with the learned potential OrbMol-v2 (43 atoms): 1,859 s on 32 vCPUs (AMD EPYC)."]}